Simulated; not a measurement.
{"formula": "Mn4As6S3", "space_group": "R3m", "property": "altermagnetism and spin splitting", "method": {"name": "r²SCAN", "program": "dft", "known_error": "Its classing of a given order agreed with a second analysis for all 137 antiferromagnets in our tests, so it is as sure as the calculated order and structure."}, "notes": ["These values belong to the calculated collinear order, which may well not be the real one, and another order would have others.", "The remaining notes are on the crystal's structure and ground state.", "r²SCAN can give a metal moments that are too large, or that the real one lacks, and can choose the wrong order."], "values": {"is_altermagnet": false, "largest_spin_moment_within_a_sphere_μB": 3.04}, "structure": {"cell": {"a": 7.129, "c": 17.41}, "sites": [["Mn", "3a", 0, 0, 0], ["Mn", "9b", 0.1503, 0.8497, 0.8652], ["As", "3a", 0, 0, 0.2677], ["As", "3a", 0, 0, 0.4055], ["As", "3a", 0, 0, 0.7731], ["As", "9b", 0.1356, 0.8644, 0.1106], ["S", "9b", 0.1694, 0.8306, 0.6022]], "relaxed_in": "r²SCAN", "starting_structure": "a guess, made by putting other elements into another crystal's structure, and relaxing or resizing it with learned potentials"}, "ground_state": {"method": "r²SCAN", "program": "dft", "energy_above_hull_meV_per_atom": 208, "magnetic_order": "antiferromagnetic"}, "notes_on_the_results": {"notes": ["In the calculated order, spins are opposed in all of the Mn1–Mn2 pairs at 2.99 Å and in none of the Mn2–Mn2 pairs at 3.22 Å. An element's sites are numbered as they come in the structure. The real crystal's pattern can be another.", "It isn't an altermagnet, since a translation takes one spin's atoms to the other's, which makes the two spins' bands the same at every k-point. None of the orders that were searched is one."]}}